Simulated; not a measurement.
{"material": "P3₂21 SiO₂(10-10) on P6₃/mmc MoS₂(0001)", "family": "junctions of semiconductors and insulators", "design": {"substrate": "MoS2", "film": "SiO2", "fit": 1}, "method": "One abrupt interface between two stoichiometric slabs in vacuum, at 0 K, with the film strained to the substrate. Indices are on the axes of each space group's standard setting. Each crystal was relaxed beforehand in r²SCAN+rVV10 in VASP. The learned potential PET-MAD ranked its faces and endings, and with D3 chose the arrangement, and but for magnetic metals and some other magnets set the film's thinning and inner displacements and each slab's far face, which DFT holds as they are. r²SCAN+rVV10 in our DFT code (PAW, 480 eV, dipole correction) relaxed up to 6 Å on each side of the interface, and the same atoms of each slab alone, for up to three pairs of endings. The values are those of the pair with the highest work of separation less the cost of its two cuts, which is the potential's less what the bare slabs gain in DFT. That pair's bare film is then compared, by its shape, with a table, made once beforehand, of the substrates that this library's calculations relaxed for the same cut of its face. Here the most like of them lies clearly above the lowest in a cell that tiles this one, of those with no more paired anions. So the film is also started from that lowest slab, strained to fit, and relaxed and run in the same way as the search's. It ends 0.66 J/m² lower, so the work of separation, the film's bare levels and the dipole are that film's. The field that carries the film's band edges to the interface in the joined cell is still fitted with the search's own film. Band edges are those of the unstrained bulk crystals in HSE06, plus any spin–orbit shift, lined up by the atoms' potentials in each slab's middle, and followed to the interface along any field there. The spin–orbit shifts of MoS₂ are from r²SCAN in VASP.", "check_against_measurements": {"summary": "The valence offsets were compared with published measurements on 103 pairs, whatever face was measured, and the conduction offsets on 40, many of them derived from measured gaps. They were 0.91 and 0.93 eV off (root mean square). Half of the valence offsets were within 0.38 eV, but 19 missed by over 1 eV, and the worst by 3.9 eV. Sorted afterwards, those with a face that is said to be made neutral by a partly filled plane, or with a warning of a field, did no better than predicting no change, and those with a gap of over 6 eV were about 1.2 eV off. The work and the dipole are unchecked. About a fifth of the library was added after this comparison: most of its magnets, ordered alloys and semimetals, every crystal of over 24 atoms, and those with Pr, Nd or a noble gas.", "properties": {"valence offset": {"bar": "missed, with a mean error in a change of 0.92 eV, against a bar of 0.35 and 1.76 for predicting no change", "least_change_taken_as_resolved": "0.95 eV"}, "conduction offset": {"bar": "missed, with a mean error in a change of 0.70 eV, against a bar of 0.35 and 1.42 for predicting no change", "least_change_taken_as_resolved": "0.95 eV"}}}, "warnings": ["Nothing tests how far the two crystals would react in time, or whether this interface could be grown. Other faces, endings or oxygen contents can give very different values."], "caution": "Some of these results are doubtful; see the notes after them.", "substrate": {"formula": "MoS2", "space_group": "P6_3/mmc", "lattice_lengths_A": [3.175, 3.175, 12.402], "face": "(0001)", "cells_in_the_ending": 1, "outer_planes_before_relaxing": "S, Mo at 1.6 Å", "on_the_relaxed_bare_face": "each element's outermost atom lies at a depth of 0.0 Å for S and 1.6 Å for Mo", "hse06_gap_eV": 1.45, "r2scan_rvv10_gap_without_spin_orbit_coupling_eV": 1.01, "spin_orbit_coupling_included": true, "bare_ionisation_energy_eV": 5.73, "bare_electron_affinity_eV": 4.29}, "film": {"formula": "SiO2", "space_group": "P3_221", "lattice_lengths_A": [4.874, 4.874, 5.383], "face": "(10-10)", "cells_in_the_ending": 1, "outer_planes_before_relaxing": "O, SiO at 0.7 Å, SiO at 1.2 Å, O at 1.9 Å", "on_the_relaxed_bare_face": "each element's outermost atom lies at a depth of 0.0 Å for O and 0.7 Å for Si", "note": "The lattice lengths are the unstrained crystal's, and the bare levels the strained film's.", "hse06_gap_eV": 7.86, "r2scan_rvv10_gap_without_spin_orbit_coupling_eV": 6.59, "spin_orbit_coupling_included": false, "bare_ionisation_energy_eV": 9.01, "bare_electron_affinity_eV": 1.15}, "fit": "2 cells of SiO₂(10-10) on 6 of MoS₂(0001), with [0001] along [1-100], in 52.4 Å² and 162 atoms; the film is strained by +2.2% and −2.3% in the plane and −0.1% along its normal", "values": {"valence_offset_eV": null, "conduction_offset_eV": null, "work_of_separation_J_per_m2": null, "shortest_distance_across_A": null, "interface_dipole_eV": null, "alignment": null}, "standard_errors": {}, "definitions": {"valence_offset_eV": "The film's valence edge less the substrate's.", "conduction_offset_eV": "The film's conduction edge less the substrate's.", "work_of_separation_J_per_m2": "The energy to part the interface into two relaxed slabs, with the film still strained.", "shortest_distance_across_A": "The shortest distance between an atom of the substrate and one of the film.", "interface_dipole_eV": "How far joining raises the film's levels against the substrate's, from where a common vacuum level puts them."}, "search": ["MoS₂ ends, before relaxing and in one cell of its face, in S, Mo at 1.6 Å", "SiO₂ ends, before relaxing and in one cell of its face, in O, SiO at 0.7 Å, SiO at 1.2 Å, O at 1.9 Å", "SiO₂ is chiral, and the search may have laid it in either hand"], "other_endings": null, "bonding": null, "structure": {"cell_A": [[0.0, 5.499, 0.0], [-9.524, 0.0, 0.0], [0.0, 0.0, 60.48]], "symbols": "S Mo S S Mo S S Mo S S Mo S S Mo S S Mo S S Mo S S Mo S S Mo S S Mo S S Mo S S Mo S S Mo S S Mo S S Mo S S Mo S S Mo S S Mo S S Mo S S Mo S S Mo S S Mo S S Mo S S Mo S O Si O O O Si Si O O O Si O O O Si Si O O O Si O O O Si Si O O O Si O O O Si Si O O O Si O O O Si Si O O O Si O O O Si Si O O O Si O O O Si Si O O O Si O O O Si Si O O O Si O O O Si Si O O O Si O O O Si Si O O", "substrate_atoms": 72, "positions_from_the_learned_potential_A": [[-4.76, 0.92, 7.69], [-6.35, 1.83, 9.24], [-4.76, 0.92, 10.8], [-6.35, 1.83, 13.85], [-4.76, 0.92, 15.41], [-6.35, 1.83, 16.96], [-4.76, 0.92, 20.05], [-6.35, 1.83, 21.61], [-4.76, 0.92, 23.16], [-6.32, 1.8, 26.2], [-4.74, 0.89, 27.75], [-6.33, 1.81, 29.33], [-6.35, 3.67, 7.69], [-7.94, 4.58, 9.24], [-6.35, 3.67, 10.8], [-7.94, 4.58, 13.85], [-6.35, 3.67, 15.41], [-7.94, 4.58, 16.96], [-6.35, 3.67, 20.05], [-7.94, 4.58, 21.61], [-6.35, 3.67, 23.16], [-7.91, 4.55, 26.19], [-6.32, 3.63, 27.75], [-7.92, 4.54, 29.29], [-1.59, 0.92, 7.69], [-3.18, 1.83, 9.24], [-1.59, 0.92, 10.8], [-3.17, 1.83, 13.85], [-1.59, 0.92, 15.41], [-3.17, 1.83, 16.96], [-1.59, 0.92, 20.05], [-3.17, 1.83, 21.61], [-1.59, 0.92, 23.16], [-3.16, 1.78, 26.17], [-1.56, 0.87, 27.73], [-3.13, 1.82, 29.27], [-3.18, 3.67, 7.69], [-4.76, 4.58, 9.24], [-3.18, 3.67, 10.8], [-4.76, 4.58, 13.85], [-3.17, 3.67, 15.41], [-4.76, 4.58, 16.96], [-3.17, 3.67, 20.05], [-4.76, 4.58, 21.61], [-3.17, 3.67, 23.16], [-4.76, 4.57, 26.18], [-3.15, 3.63, 27.7], [-4.72, 4.54, 29.28], [-7.94, 0.92, 7.69], [-0.0, 1.83, 9.24], [-7.94, 0.92, 10.8], [-0.0, 1.83, 13.85], [-7.94, 0.92, 15.41], [-0.0, 1.83, 16.96], [-7.94, 0.92, 20.05], [-0.0, 1.83, 21.61], [-7.94, 0.92, 23.16], [-9.49, 1.79, 26.18], [-7.91, 0.88, 27.76], [-9.5, 1.79, 29.29], [-0.0, 3.67, 7.69], [-1.59, 4.58, 9.24], [-0.0, 3.67, 10.8], [-1.59, 4.58, 13.85], [-0.0, 3.67, 15.41], [-1.59, 4.58, 16.96], [-0.0, 3.67, 20.05], [-1.59, 4.58, 21.61], [-0.0, 3.67, 23.16], [-1.55, 4.55, 26.16], [-9.5, 3.62, 27.74], [-1.58, 4.53, 29.25], [-0.27, 1.3, 52.79], [-5.47, 0.61, 51.53], [-0.11, 4.73, 50.95], [-6.56, 1.15, 50.46], [-7.57, 3.53, 49.82], [-9.04, 4.13, 49.57], [-6.65, 2.31, 49.32], [-0.41, 2.9, 49.04], [-9.04, 5.34, 48.5], [-7.19, 1.65, 47.96], [-8.1, 0.47, 47.34], [-7.18, 4.77, 46.77], [-9.02, 1.11, 46.18], [-0.42, 3.53, 45.61], [-6.64, 4.15, 45.38], [-9.03, 2.3, 45.09], [-7.56, 2.93, 44.85], [-6.63, 5.35, 44.29], [-0.03, 1.68, 43.7], [-5.71, 0.48, 43.13], [-0.03, 4.78, 42.55], [-6.63, 1.11, 41.96], [-7.56, 3.53, 41.4], [-9.03, 4.15, 41.16], [-6.65, 2.3, 40.87], [-0.42, 2.93, 40.64], [-9.01, 5.35, 40.07], [-7.18, 1.68, 39.49], [-8.09, 0.48, 38.91], [-7.17, 4.78, 38.33], [-9.02, 1.11, 37.75], [-0.42, 3.53, 37.18], [-6.64, 4.15, 36.95], [-9.05, 2.27, 36.62], [-7.58, 2.95, 36.37], [-6.63, 5.35, 35.77], [-9.49, 1.5, 35.24], [-5.71, 0.64, 34.7], [-0.6, 4.59, 33.87], [-6.46, 1.47, 33.43], [-8.4, 3.07, 32.62], [-0.33, 3.91, 32.37], [-6.87, 2.82, 32.67], [-1.31, 2.62, 31.95], [-0.23, 5.05, 31.33], [-5.03, 1.3, 52.79], [-0.71, 0.61, 51.53], [-4.87, 4.73, 50.95], [-1.8, 1.15, 50.46], [-2.81, 3.53, 49.82], [-4.28, 4.13, 49.57], [-1.88, 2.31, 49.32], [-5.18, 2.9, 49.04], [-4.28, 5.34, 48.5], [-2.43, 1.65, 47.96], [-3.34, 0.47, 47.34], [-2.42, 4.77, 46.77], [-4.25, 1.11, 46.18], [-5.18, 3.53, 45.61], [-1.88, 4.15, 45.38], [-4.26, 2.3, 45.09], [-2.8, 2.93, 44.85], [-1.87, 5.35, 44.29], [-4.8, 1.68, 43.7], [-0.95, 0.48, 43.13], [-4.79, 4.78, 42.55], [-1.87, 1.11, 41.96], [-2.8, 3.53, 41.4], [-4.26, 4.15, 41.16], [-1.88, 2.3, 40.87], [-5.18, 2.93, 40.64], [-4.25, 5.35, 40.07], [-2.42, 1.68, 39.49], [-3.33, 0.48, 38.91], [-2.41, 4.78, 38.33], [-4.25, 1.11, 37.75], [-5.18, 3.53, 37.18], [-1.88, 4.15, 36.95], [-4.24, 2.32, 36.7], [-2.78, 2.92, 36.43], [-1.9, 5.38, 35.95], [-4.84, 1.82, 35.31], [-1.08, 0.43, 34.69], [-4.73, 5.02, 34.08], [-2.2, 1.29, 33.91], [-3.65, 3.12, 32.54], [-4.34, 4.57, 32.58], [-2.65, 1.82, 32.48], [-5.92, 3.99, 32.15], [-3.57, 0.42, 31.96]], "relaxed_positions_A": [[-4.76, 0.92, 7.69], [-6.35, 1.83, 9.24], [-4.76, 0.92, 10.8], [-6.35, 1.83, 13.85], [-4.76, 0.92, 15.41], [-6.35, 1.83, 16.96], [-4.76, 0.92, 20.05], [-6.35, 1.83, 21.61], [-4.76, 0.92, 23.16], [-6.35, 1.81, 26.26], [-4.76, 0.9, 27.81], [-6.36, 1.82, 29.39], [-6.35, 3.67, 7.69], [-7.94, 4.58, 9.24], [-6.35, 3.67, 10.8], [-7.94, 4.58, 13.85], [-6.35, 3.67, 15.41], [-7.94, 4.58, 16.96], [-6.35, 3.67, 20.05], [-7.94, 4.58, 21.61], [-6.35, 3.67, 23.16], [-7.93, 4.56, 26.24], [-6.35, 3.64, 27.8], [-7.94, 4.54, 29.35], [-1.59, 0.92, 7.69], [-3.18, 1.83, 9.24], [-1.59, 0.92, 10.8], [-3.17, 1.83, 13.85], [-1.59, 0.92, 15.41], [-3.17, 1.83, 16.96], [-1.59, 0.92, 20.05], [-3.17, 1.83, 21.61], [-1.59, 0.92, 23.16], [-3.18, 1.79, 26.22], [-1.58, 0.88, 27.77], [-3.15, 1.83, 29.32], [-3.18, 3.67, 7.69], [-4.76, 4.58, 9.24], [-3.18, 3.67, 10.8], [-4.76, 4.58, 13.85], [-3.17, 3.67, 15.41], [-4.76, 4.58, 16.96], [-3.17, 3.67, 20.05], [-4.76, 4.58, 21.61], [-3.17, 3.67, 23.16], [-4.78, 4.57, 26.23], [-3.17, 3.64, 27.74], [-4.74, 4.55, 29.33], [-7.94, 0.92, 7.69], [-0.0, 1.83, 9.24], [-7.94, 0.92, 10.8], [0.0, 1.83, 13.85], [-7.94, 0.92, 15.41], [0.0, 1.83, 16.96], [-7.94, 0.92, 20.05], [0.0, 1.83, 21.61], [-7.94, 0.92, 23.16], [-9.51, 1.8, 26.23], [-7.93, 0.88, 27.81], [-9.52, 1.8, 29.33], [-0.0, 3.67, 7.69], [-1.59, 4.58, 9.24], [-0.0, 3.67, 10.8], [-1.59, 4.58, 13.85], [0.0, 3.67, 15.41], [-1.59, 4.58, 16.96], [0.0, 3.67, 20.05], [-1.59, 4.58, 21.61], [0.0, 3.67, 23.16], [-1.57, 4.56, 26.2], [-9.52, 3.64, 27.78], [-1.61, 4.54, 29.3], [-0.27, 1.31, 52.8], [-5.47, 0.63, 51.53], [-0.1, 4.75, 50.96], [-6.56, 1.16, 50.47], [-7.56, 3.55, 49.83], [-9.04, 4.15, 49.58], [-6.64, 2.32, 49.33], [-0.41, 2.91, 49.05], [-9.04, 5.35, 48.5], [-7.18, 1.66, 47.96], [-8.1, 0.48, 47.35], [-7.18, 4.78, 46.77], [-9.01, 1.12, 46.19], [-0.41, 3.54, 45.62], [-6.64, 4.17, 45.39], [-9.02, 2.32, 45.1], [-7.56, 2.94, 44.86], [-6.63, 5.36, 44.3], [-0.03, 1.7, 43.71], [-5.71, 0.49, 43.13], [-0.02, 4.79, 42.56], [-6.63, 1.12, 41.97], [-7.56, 3.54, 41.41], [-9.02, 4.17, 41.17], [-6.64, 2.32, 40.88], [-0.41, 2.94, 40.65], [-9.01, 5.36, 40.08], [-7.17, 1.7, 39.49], [-8.09, 0.49, 38.92], [-7.17, 4.79, 38.34], [-9.01, 1.12, 37.75], [-0.41, 3.54, 37.19], [-6.64, 4.17, 36.95], [-9.05, 2.28, 36.62], [-7.58, 2.96, 36.4], [-6.63, 5.36, 35.79], [-9.48, 1.51, 35.25], [-5.71, 0.64, 34.69], [-0.55, 4.55, 33.98], [-6.45, 1.47, 33.43], [-8.37, 3.1, 32.63], [-0.32, 3.94, 32.43], [-6.85, 2.81, 32.64], [-1.28, 2.64, 32.0], [-0.27, 5.16, 31.48], [-5.03, 1.31, 52.8], [-0.7, 0.63, 51.53], [-4.86, 4.75, 50.96], [-1.8, 1.16, 50.47], [-2.8, 3.55, 49.83], [-4.28, 4.15, 49.58], [-1.88, 2.32, 49.33], [-5.17, 2.91, 49.05], [-4.27, 5.35, 48.5], [-2.42, 1.66, 47.96], [-3.34, 0.48, 47.35], [-2.41, 4.78, 46.77], [-4.25, 1.12, 46.19], [-5.17, 3.54, 45.62], [-1.88, 4.17, 45.39], [-4.26, 2.32, 45.1], [-2.79, 2.94, 44.86], [-1.87, 5.36, 44.3], [-4.79, 1.7, 43.71], [-0.94, 0.49, 43.13], [-4.79, 4.79, 42.56], [-1.87, 1.12, 41.97], [-2.79, 3.54, 41.41], [-4.26, 4.17, 41.17], [-1.88, 2.32, 40.88], [-5.17, 2.94, 40.65], [-4.25, 5.36, 40.08], [-2.41, 1.7, 39.49], [-3.32, 0.49, 38.92], [-2.41, 4.79, 38.34], [-4.25, 1.12, 37.75], [-5.17, 3.54, 37.19], [-1.88, 4.17, 36.95], [-4.24, 2.34, 36.7], [-2.78, 2.93, 36.44], [-1.9, 5.42, 35.98], [-4.84, 1.81, 35.31], [-1.06, 0.42, 34.7], [-4.73, 5.0, 34.1], [-2.18, 1.25, 33.91], [-3.63, 3.1, 32.6], [-4.32, 4.56, 32.59], [-2.62, 1.81, 32.48], [-5.89, 3.98, 32.15], [-3.55, 0.41, 31.98]], "largest_force_eV_per_A": 0.079}, "notes_on_the_results": {"warnings": ["The joined cell has rearranged, moving an atom of O in SiO₂ by 1.3 Å, and another search could end elsewhere.", "Alone, the slab of SiO₂ has rearranged, moving an atom of O by 2.5 Å. Its bare levels are that slab's, and the work is measured against it.", "The joined cell is the search's own, and wasn't started again from the lower bare film, so it may not be the lowest. A lower one would have a higher work, and could have another line-up and dipole.", "The comparison with measurements had each search's own bare slabs and joined cell, so it doesn't test a work that is found this way."], "why_null": "Values of valence_offset_eV, conduction_offset_eV, work_of_separation_J_per_m2, shortest_distance_across_A, interface_dipole_eV, alignment, other_endings and bonding that aren't known to be sound are left out."}, "run_times": ["structure search with the learned potential PET-MAD and D3 (162 atoms): 622 s on 16 vCPUs (AMD EPYC).", "r²SCAN+rVV10 potentials and edges of a bulk crystal in our DFT code, 2 runs (6 to 9 atoms): 5 to 8 s each on 16 vCPUs (AMD EPYC, Intel Xeon).", "HSE06 band edges of a bulk crystal in our DFT code, 2 runs (6 to 9 atoms): 6 to 16 s each on 16 vCPUs (AMD EPYC).", "r²SCAN+rVV10 relaxation of a slab in our DFT code, 5 runs (72 to 162 atoms): 43 to 1,106 s each on 16 vCPUs (AMD EPYC, Intel Xeon).", "r²SCAN+rVV10 single point of a slab in our DFT code, 5 runs (72 to 162 atoms): 18 to 157 s each on 16 vCPUs (AMD EPYC, Intel Xeon).", "r²SCAN+rVV10 relaxation of the film that starts from the table's slab in our DFT code (90 atoms): 246 s on 16 vCPUs (Intel Xeon).", "r²SCAN+rVV10 single point of the film that starts from the table's slab in our DFT code (90 atoms): 68 s on 16 vCPUs (Intel Xeon).", "HSE06 band edges of MoS₂, at listed points and over the zone, in our DFT code (6 atoms): 10 s on 16 vCPUs (AMD EPYC).", "HSE06 band edges of SiO₂, at listed points and over the zone, in our DFT code (9 atoms): 8 s on 16 vCPUs (AMD EPYC)."]}